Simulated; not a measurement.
{"subject": "a clean grain boundary", "material": "NiSi2 (fluorite)", "boundary": "Σ7 (111) twist boundary", "method": "Plane-wave PAW DFT in our DFT code, at 0 K, without vibrations or spin–orbit coupling. The cell is a periodic bicrystal of 189 atoms, with two equivalent boundaries about 14 Å apart. r²SCAN relaxed its atoms (to 0.01 eV/Å, from a shaken start in place of the program's test for saddles) and its third vector, with the other two held at r²SCAN's bulk lattice. The boundary's energy is the bicrystal's excess over the perfect crystal, on the same k-points in the plane. The work of separation is the energy to part one boundary into two faces in the same repeat, so it has no plastic work and no larger reconstruction. The faces are as the cut leaves them, and may keep part of the boundary. r²SCAN relaxed the faces on a coarser mesh, and their energy is on the bicrystal's. The values in PBEsol and RPBE are single points on r²SCAN's structures, scaled evenly to each method's own bulk volume. The bicrystal's mesh has 50 k-points, a Gaussian smearing of 0.15 eV is extrapolated to none, and the smooth cutoff's middle is 480 eV in r²SCAN, 450 eV in PBEsol and 450 eV in RPBE. The search for lower electronic states was on for these energies.", "search": "Potentials only proposed the structures. 857 trials, many with annealing, varied the grains' slide and the boundary's number of atoms, in one coincidence cell alone, at the crystal's own composition. Most ran on the learned potential NEP89, and the learned potential PET-MAD ranked the best. The first two searches, which were independent, ended on the same energy. r²SCAN relaxed 4 candidates, and this is the lowest that ended soundly, or the simplest within 0.003 J/m² plus 0.7% of it. The cut is the weakest that the potential found among 125 flat and wavy ones, with the two weakest compared in r²SCAN.", "lab_check": "Our energies of conducting compounds' boundaries have no lab check, as we found no usable measurement.", "our_tests": "These are of samples from all our crystals. Of 62 boundaries searched again, about three times as long and from other seeds, 4 fell by 3 to 5% in energy and no other by over 1%. In 30, grains 1.7 times as thick changed the energy by 1.3% on average (at most 6.5%), and the excess volume by 0.03 Å (10% of its mean). Relaxing 13 again, with no symmetry and the program's own tolerances and test for saddles, left 12 within 0.5%, while one grain of the other transformed. On six, VASP's r²SCAN was within 3% of our DFT code's in the work of separation, and in the energy within 4%, or 0.003 J/m² for a twin of 0.02.", "doubts": ["Its work of separation is an upper bound, as a larger repeat or a further search may find a weaker cut."], "geometry": {"disorientation_deg": 38.2, "lower_grain's_directions": {"x": "[3-2-1]", "y": "[14-5]"}, "r²SCAN_lattice_constants_A": [5.386, 5.386, 5.386], "in_series": ["twist on (111), at 38.2° (the twist angle)"]}, "boundary_energy_J_m2": {"r²SCAN": 0.797, "PBEsol": 0.806, "RPBE": 0.689}, "work_of_separation_J_m2": {"r²SCAN": 1.47, "PBEsol": 1.64, "RPBE": 1.07}, "agreement": "The methods agree on the sign of the boundary's energy, and span 15% of r²SCAN's value. The methods agree on the sign of the work of separation, and span 39% of r²SCAN's value.", "r²SCAN_form": {"about": "A bond joins unlike atoms within 2.92 Å, so any between like atoms go uncounted. An atom is disturbed if its nearest shells, of twelve or more atoms, lie, as a root mean square, over a tenth of the shortest bond from their places in either grain. A hole's radius is the distance from its middle to the nearest nucleus. Counts are for one boundary.", "excess_volume_A3_per_A2": 0.33, "repeat_in_coincidence_cells": 1, "repeat's_area_A2": 87.9, "the_boundary's_plane_is": "no mirror or glide plane", "disturbed_atoms_per_nm2": 47.8, "net_bonds_missing_per_nm2": 9.1, "bonds_cut_in_separation_per_nm2": 6.8, "shortest_distances_A": {"bicrystal": {"Ni–Ni": 3.61, "Ni–Si": 2.19, "Si–Si": 2.33}, "bulk": {"Ni–Ni": 3.81, "Ni–Si": 2.33, "Si–Si": 2.69}}, "roomiest_hole's_radius_A": {"bicrystal": 2.32, "bulk": 2.33}}, "r²SCAN_sites": {"about": "The 12 most disturbed of the boundary's unlike sites, and then the bulk's.", "columns": ["element", "height_over_the_boundary_A", "in_each_repeat", "bonds", "shortest_bond_A", "mean_bond_A", "voronoi_volume_A3", "bader_charge_e"], "rows": [["Si", 1.11, 6, 3, 2.34, 2.34, 15.7, 0.29], ["Si", 0.81, 6, 4, 2.33, 2.42, 15.1, 0.3], ["Ni", 1.98, 2, 7, 2.19, 2.3, 12.3, -0.95], ["Si", 0.94, 2, 3, 2.32, 2.32, 14.4, 0.32], ["Si", 2.58, 2, 4, 2.28, 2.3, 13.6, 0.61], ["Ni", 1.85, 6, 7, 2.24, 2.3, 12.1, -0.95], ["Ni", 1.64, 6, 8, 2.32, 2.37, 11.8, -0.78], ["Si", 2.45, 6, 4, 2.3, 2.33, 13.9, 0.51], ["Si", 2.44, 6, 4, 2.26, 2.33, 14.0, 0.51], ["Si", 4.18, 2, 4, 2.19, 2.3, 14.0, 0.6], ["Si", 4.09, 6, 4, 2.24, 2.31, 13.9, 0.56], ["Ni", 4.96, 2, 8, 2.28, 2.33, 10.9, -1.05], ["Ni", "bulk", null, 8, 2.33, 2.33, 11.0, -0.98], ["Si", "bulk", null, 4, 2.33, 2.33, 14.0, 0.49]]}, "r²SCAN_other_forms": [{"repeat_in_coincidence_cells": 1, "boundary_energy_J_m2": 1.036, "excess_volume_A3_per_A2": 0.35}, {"repeat_in_coincidence_cells": 1, "boundary_energy_J_m2": 1.041, "excess_volume_A3_per_A2": 0.42}], "r²SCAN_structure": {"about": "The relaxed bicrystal, in Cartesian Å. One boundary lies at z = 14.33, and the other at about 2.", "cell": [[10.076, 0.0, 0.0], [5.038, 8.726, 0.0], [-2.862, 3.273, 28.655]], "atoms": ["Si 13.28 7.67 0.45", "Si 6.08 5.27 0.45", "Si 2.56 3.97 0.45", "Si 8.99 2.73 0.62", "Si 5.22 1.42 0.75", "Si 9.75 6.64 0.75", "Si 1.92 0.11 0.75", "Si 9.76 4.60 2.36", "Si 6.96 2.42 2.36", "Si 10.26 1.10 2.36", "Si 8.99 8.51 2.49", "Si 12.64 7.28 2.65", "Si 3.20 3.58 2.66", "Si 6.09 5.99 2.66", "Ni 4.72 1.86 3.18", "Ni 10.41 6.81 3.18", "Ni 6.80 8.16 3.20", "Ni 8.21 0.70 3.39", "Ni 7.63 4.39 3.40", "Ni 11.13 3.04 3.42", "Ni 3.95 5.61 3.53", "Si 11.13 8.91 3.98", "Si 8.26 6.48 3.98", "Si 4.66 7.76 3.99", "Si 5.45 3.92 3.99", "Si 2.55 1.46 4.00", "Si 11.82 5.16 4.01", "Si 8.99 2.71 4.14", "Si 4.69 1.86 5.52", "Si 10.42 6.84 5.52", "Si 6.82 8.13 5.53", "Si 8.26 0.66 5.63", "Si 7.59 4.36 5.64", "Si 1.06 3.10 5.66", "Si 3.96 5.60 5.72", "Ni 11.13 8.91 6.35", "Ni 8.27 6.49 6.35", "Ni 4.67 7.72 6.38", "Ni 5.43 3.90 6.38", "Ni 2.55 1.45 6.39", "Ni 11.84 5.19 6.42", "Ni 8.99 2.71 6.52", "Si 6.12 6.03 7.08", "Si 3.25 3.53 7.14", "Si 12.58 7.28 7.15", "Si 0.38 1.04 7.17", "Si 9.69 4.81 7.17", "Si 9.01 8.53 7.18", "Si 6.83 2.24 7.19", "Si 8.29 6.49 8.69", "Si 11.14 8.92 8.70", "Si 5.43 3.91 8.71", "Si 4.66 7.69 8.71", "Si 2.53 1.45 8.73", "Si 1.79 5.20 8.74", "Si 9.00 2.70 8.80", "Ni 6.12 6.02 9.36", "Ni 3.27 3.54 9.46", "Ni 12.57 7.28 9.49", "Ni 5.41 9.73 9.50", "Ni 9.69 4.83 9.50", "Ni 6.84 2.23 9.53", "Ni 9.02 8.55 9.53", "Si 1.08 3.13 10.16", "Si 3.98 5.63 10.22", "Si 7.52 4.36 10.24", "Si 6.85 8.06 10.25", "Si 13.33 9.32 10.35", "Si 4.69 1.89 10.36", "Si 10.42 6.87 10.36", "Si 6.12 6.02 11.74", "Si 3.29 3.57 11.87", "Si 2.49 7.27 11.88", "Si 5.42 9.69 11.89", "Si 9.66 4.80 11.89", "Si 6.86 2.25 11.90", "Si 9.02 8.55 11.90", "Ni 1.09 3.11 12.35", "Ni 3.99 5.68 12.46", "Ni 7.48 4.34 12.48", "Ni 6.90 8.03 12.49", "Ni 3.27 9.29 12.68", "Ni 4.71 1.92 12.70", "Ni 10.39 6.86 12.70", "Si 9.03 2.74 13.22", "Si 1.84 5.15 13.23", "Si 7.51 10.18 13.23", "Si 11.17 8.94 13.39", "Si 4.85 7.62 13.52", "Si 8.16 6.31 13.52", "Si 5.36 4.13 13.52", "Si 3.12 8.62 15.13", "Si 5.36 2.09 15.13", "Si 9.90 7.30 15.13", "Si 6.13 6.00 15.26", "Si 9.03 3.46 15.43", "Si 2.47 4.76 15.43", "Si 6.88 9.79 15.43", "Ni 8.31 5.63 15.96", "Ni 5.36 8.07 15.96", "Ni 4.71 4.29 15.96", "Ni 7.48 1.86 16.17", "Ni 1.86 6.90 16.18", "Ni 9.03 9.25 16.18", "Ni 1.09 3.09 16.31", "Si 6.86 3.95 16.76", "Si 7.54 7.66 16.76", "Si 3.98 6.39 16.76", "Si 4.63 10.13 16.77", "Si 0.38 5.24 16.77", "Si 3.30 2.63 16.78", "Si 11.16 8.91 16.91", "Si 8.29 5.60 18.30", "Si 5.39 8.07 18.30", "Si 4.70 4.32 18.30", "Si 12.57 10.56 18.42", "Si 1.82 6.86 18.42", "Si 9.03 9.30 18.42", "Si 1.09 3.09 18.50", "Ni 6.85 3.95 19.13", "Ni 7.54 7.65 19.13", "Ni 3.99 6.40 19.14", "Ni 4.66 10.13 19.17", "Ni 0.36 5.21 19.17", "Ni 3.29 2.67 19.17", "Ni 11.17 8.91 19.29", "Si -1.08 3.51 19.90", "Si 6.84 9.73 19.90", "Si 2.54 4.76 19.91", "Si 6.13 6.00 19.93", "Si 5.43 2.28 19.96", "Si 9.70 7.25 19.96", "Si 3.26 8.47 19.96", "Si 6.84 3.94 21.47", "Si 7.56 7.65 21.47", "Si 3.99 6.41 21.47", "Si 4.67 10.15 21.49", "Si 0.37 5.18 21.49", "Si 3.26 2.67 21.50", "Si 11.17 8.91 21.57", "Ni -1.08 3.52 22.23", "Ni 6.84 9.72 22.23", "Ni 2.55 4.76 22.23", "Ni 6.13 6.00 22.27", "Ni 9.70 7.24 22.30", "Ni 10.45 11.01 22.30", "Ni 3.26 8.48 22.30", "Si 1.09 3.09 22.97", "Si 8.99 9.33 23.04", "Si 1.81 6.82 23.04", "Si 2.54 10.58 23.04", "Si 8.27 5.58 23.07", "Si 4.70 4.35 23.07", "Si 5.41 8.06 23.07", "Si 6.82 9.72 24.58", "Si -1.08 3.53 24.58", "Si 2.56 4.75 24.58", "Si 6.13 6.00 24.60", "Si 9.72 7.24 24.63", "Si 10.45 10.99 24.63", "Si 3.25 8.49 24.63", "Ni 1.09 3.09 25.24", "Ni 8.97 9.33 25.36", "Ni 1.82 6.79 25.36", "Ni 2.55 10.60 25.37", "Ni 8.26 5.60 25.40", "Ni 4.72 4.35 25.40", "Ni 5.40 8.05 25.40", "Si 1.09 8.91 26.03", "Si 8.26 11.42 26.12", "Si 0.36 5.13 26.12", "Si 4.72 10.16 26.12", "Si 7.55 7.68 26.23", "Si 3.96 6.40 26.23", "Si 6.87 3.93 26.23", "Si 6.13 11.81 27.62", "Si 8.96 9.37 27.76", "Si 1.80 6.76 27.76", "Si 2.59 10.59 27.76", "Si 8.27 5.61 27.77", "Si 4.72 4.34 27.77", "Si 5.39 8.05 27.78", "Ni 1.09 8.91 28.23", "Ni 8.26 11.48 28.36", "Ni 0.32 5.10 28.36", "Ni 4.77 10.14 28.36", "Ni 7.54 7.71 28.57", "Ni 3.94 6.37 28.57", "Ni 6.90 3.93 28.57"]}, "run_times": ["search for the boundary's low forms, on the learned potential NEP89 (in LAMMPS) and the learned potential PET-MAD, 2 runs: 679 to 1,282 s each on 16 vCPUs (AMD EPYC).", "r²SCAN relaxation of the bulk, in our DFT code (3 atoms): 19 s on 16 vCPUs (AMD EPYC).", "r²SCAN relaxation of one form of the boundary, with single points of it and of the perfect crystal, in our DFT code, 4 runs (189 atoms): 302 to 437 s each on 32 vCPUs (AMD EPYC).", "r²SCAN single points of the bicrystal and the perfect crystal, in our DFT code, 3 runs (189 atoms): 968 to 1,379 s each on 32 vCPUs (AMD EPYC, Intel Xeon).", "search for the weakest cut, on the learned potential PET-MAD (189 atoms): 169 s on 16 vCPUs (AMD EPYC).", "r²SCAN relaxation and single point of the cleaved cell, in our DFT code, 2 runs (189 atoms): 1,314 to 1,448 s each on 32 vCPUs (AMD EPYC).", "PBEsol relaxation of the bulk, in our DFT code (3 atoms): 17 s on 16 vCPUs (AMD EPYC).", "PBEsol single points of the bicrystal and the perfect crystal, in our DFT code (189 atoms): 434 s on 32 vCPUs (AMD EPYC).", "PBEsol single point of the cleaved cell, in our DFT code (189 atoms): 426 s on 32 vCPUs (Intel Xeon).", "RPBE relaxation of the bulk, in our DFT code (3 atoms): 24 s on 16 vCPUs (AMD EPYC).", "RPBE single points of the bicrystal and the perfect crystal, in our DFT code (189 atoms): 1,137 s on 32 vCPUs (AMD EPYC).", "RPBE single point of the cleaved cell, in our DFT code (189 atoms): 479 s on 32 vCPUs (AMD EPYC)."]}